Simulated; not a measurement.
{"series": "Core-level shifts of the host's atoms around a guest on a site of O in rhombohedral LaAlO₃", "what_changes": "the guest and the charge, and with them at times the shape or the kind of site", "about": "These values are gathered from the members' own records, and the series may have further members that aren't given here. A pair of members is compared in the methods that have both. The methods disagree on it if two put it in opposite orders, each by more than any stated margin, and it's otherwise too close to tell if one is within that margin. Signs are counted likewise. A percentage is null where the mean size is within the margin. Agreement between methods doesn't show that they're right.", "quantities": [{"quantity": "the Al 2p shift of the defect's own Al, or else of the one whose bonds it changes most, or if our count of bonds finds none, of the one within 5.5 Å that has the largest initial-state shift, against its own site in the perfect crystal (or, if it's on none, the mean of the sites), in eV", "methods_and_checks": ["Each is a ΔSCF shift in VASP, with a whole core hole, on r²SCAN's structure in a cell of 160 sites, and is positive for a higher binding energy. A small v is a vacancy. This method missed its lab check: r²SCAN's shifts of hosts' atoms were a mean 56% off those measured for the same bonds at surfaces, at interfaces and in films, mostly too large at charged defects and too small at neutral ones, and its shifts of guests were 89% off. That of Si–H in silicon had the wrong sign, and no metal's line was checked. In our tests on a few gas molecules, the frozen core of this PAW file for Al put two Al 2p shifts a mean 0.15 eV (12%) off all-electron ΔSCF's in PySCF."], "members": [{"member": "F_O(+1)", "note": "The Al is on or near a site of its own, 2.0 Å from the nearest part of the defect, and has 5 O at 1.82 to 1.88 Å and 1 F at 2.02 Å.", "r²SCAN": 0.41, "HSE06": 0.42, "PBEsol": 0.39}, {"member": "N_O(+3)", "note": "The Al is on or near a site of its own, 1.8 Å from the nearest part of the defect, and has 4 O at 1.72 to 1.96 Å and 1 N at 1.83 Å.", "r²SCAN": 0.2, "HSE06": 0.24, "PBEsol": 0.19}, {"member": "N_O(-1)", "note": "The Al is on or near a site of its own, 1.9 Å from the nearest part of the defect, and has 1 N at 1.90 Å and 5 O at 1.92 to 1.93 Å.", "r²SCAN": -0.56, "HSE06": -0.57, "PBEsol": -0.52}], "agreement": {"margin": 0.1, "all methods": {"on_each_member's_sign": {"agree": 3, "disagree": 0}, "on_each_pair's_order": {"agree": 3, "disagree": 0}}, "HSE06 against r²SCAN": {"on_each_member's_sign": {"agree": 3, "disagree": 0}, "on_each_pair's_order": {"agree": 3, "disagree": 0}, "mean_difference": 0.0133, "mean_absolute_difference_as_percent_of_the_mean_size": 5.1, "mean_absolute_difference_in_changes_between_members_as_percent_of_their_mean_size": 5.2}, "PBEsol against r²SCAN": {"on_each_member's_sign": {"agree": 3, "disagree": 0}, "on_each_pair's_order": {"agree": 3, "disagree": 0}, "mean_difference": 0.00333, "mean_absolute_difference_as_percent_of_the_mean_size": 6.0, "mean_absolute_difference_in_changes_between_members_as_percent_of_their_mean_size": 6.2}}}, {"quantity": "the O 1s shift of any O that is bonded to H, or else of the defect's own O, or else of the one whose bonds it changes most, or if our count of bonds finds none, of the one within 5.5 Å that has the largest initial-state shift, against its own site in the perfect crystal (or, if it's on none, the mean of the sites), in eV", "methods_and_checks": ["Each is a ΔSCF shift in VASP, with a whole core hole, on r²SCAN's structure in a cell of 160 sites, and is positive for a higher binding energy. A small v is a vacancy. This method missed its lab check: r²SCAN's shifts of hosts' atoms were a mean 56% off those measured for the same bonds at surfaces, at interfaces and in films, mostly too large at charged defects and too small at neutral ones, and its shifts of guests were 89% off. That of Si–H in silicon had the wrong sign, and no metal's line was checked."], "members": [{"member": "F_O(+1)", "note": "The O is on or near a site of its own, 3.8 Å from the nearest part of the defect, and has 2 Al at 1.82 to 1.89 Å and 4 La at 2.53 to 2.88 Å. It was chosen for its initial-state shift.", "r²SCAN": 0.35, "HSE06": 0.35, "PBEsol": 0.32}, {"member": "N_O(+3)", "note": "The O is on or near a site of its own, 1.5 Å from the nearest part of the defect, and has 1 N at 1.51 Å, 1 Al at 1.96 Å and 3 La at 2.47 to 2.85 Å.", "r²SCAN": 2.65, "HSE06": 2.73, "PBEsol": 2.52}, {"member": "N_O(-1)", "note": "The O is on or near a site of its own, 3.8 Å from the nearest part of the defect, and has 2 Al at 1.89 to 1.92 Å and 4 La at 2.52 to 2.84 Å. It was chosen for its initial-state shift.", "r²SCAN": -0.18, "HSE06": -0.19, "PBEsol": -0.17}], "agreement": {"margin": 0.1, "all methods": {"on_each_member's_sign": {"agree": 3, "disagree": 0}, "on_each_pair's_order": {"agree": 3, "disagree": 0}}, "HSE06 against r²SCAN": {"on_each_member's_sign": {"agree": 3, "disagree": 0}, "on_each_pair's_order": {"agree": 3, "disagree": 0}, "mean_difference": 0.0233, "mean_absolute_difference_as_percent_of_the_mean_size": 2.8, "mean_absolute_difference_in_changes_between_members_as_percent_of_their_mean_size": 3.2}, "PBEsol against r²SCAN": {"on_each_member's_sign": {"agree": 3, "disagree": 0}, "on_each_pair's_order": {"agree": 3, "disagree": 0}, "mean_difference": -0.05, "mean_absolute_difference_as_percent_of_the_mean_size": 5.3, "mean_absolute_difference_in_changes_between_members_as_percent_of_their_mean_size": 4.9}}}]}